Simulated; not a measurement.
{"series": "Adsorption of the hydrides of Si, P, S and Cl on 4H-SiC(0001), with one H on each top Si atom", "what_changes": "the element", "about": "These values are gathered from the members' own records, and the series may have further members that aren't given here. A pair of members is compared in the methods that have both. The methods disagree on it if two put it in opposite orders, each by more than any stated margin, and it's otherwise too close to tell if one is within that margin. Signs are counted likewise. A percentage is null where the mean size is within the margin. Agreement between methods doesn't show that they're right.", "quantities": [{"quantity": "adsorption energy, in eV", "methods_and_checks": ["Plane-wave PAW DFT, with one adsorbate in a periodic slab's cell. A learned potential proposed the poses, r²SCAN+rVV10 relaxed the best, and the other functionals took its lowest structure, which they relaxed again on metals and left as it was elsewhere, so another form may be lower in them. Each value is for the lowest structure found in which the adsorbate stays whole, counted from the clean slab and the free adsorbate, and is negative for binding. A member that reacted in every start, or in effect in its lowest structure, is missing. Reactions weren't searched for and no barrier was calculated, so a member with no remark on a lower product may be only metastable too. Members can also differ in their cell, as each one's coverage shows, and unlike surfaces in their slab's thickness and in how fully they're ended."], "members": [{"member": "SiH4", "note": "1.0 per nm²; no bond to the surface; its class is unchecked against measurements", "r²SCAN+rVV10": -0.13, "rev-vdW-DF2": -0.14, "RPBE-D3": -0.15, "HSE06-D3": -0.21, "ωB97M-V": -0.17}, {"member": "PH3", "note": "1.0 per nm²; no bond to the surface; its class is unchecked against measurements", "r²SCAN+rVV10": -0.12, "rev-vdW-DF2": -0.13, "RPBE-D3": -0.15, "HSE06-D3": -0.2, "ωB97M-V": -0.16}, {"member": "H2S", "note": "1.0 per nm²; no bond to the surface; its class is unchecked against measurements", "r²SCAN+rVV10": -0.11, "rev-vdW-DF2": -0.12, "RPBE-D3": -0.15, "HSE06-D3": -0.18, "ωB97M-V": -0.14}, {"member": "HCl", "note": "1.0 per nm²; no bond to the surface; its class is unchecked against measurements", "r²SCAN+rVV10": -0.11, "rev-vdW-DF2": -0.12, "RPBE-D3": -0.14, "HSE06-D3": -0.17, "ωB97M-V": -0.12}], "agreement": {"margin": 0.05, "all methods": {"on_each_member's_sign": {"agree": 4, "disagree": 0}, "on_each_pair's_order": {"agree": 0, "disagree": 0, "too_close_to_tell": 6}}, "rev-vdW-DF2 against r²SCAN+rVV10": {"on_each_member's_sign": {"agree": 4, "disagree": 0}, "on_each_pair's_order": {"agree": 0, "disagree": 0, "too_close_to_tell": 6}, "mean_difference": -0.01, "mean_absolute_difference_as_percent_of_the_mean_size": 8.5, "mean_absolute_difference_in_changes_between_members_as_percent_of_their_mean_size": null}, "RPBE-D3 against r²SCAN+rVV10": {"on_each_member's_sign": {"agree": 4, "disagree": 0}, "on_each_pair's_order": {"agree": 0, "disagree": 0, "too_close_to_tell": 6}, "mean_difference": -0.03, "mean_absolute_difference_as_percent_of_the_mean_size": 25.5, "mean_absolute_difference_in_changes_between_members_as_percent_of_their_mean_size": null}, "HSE06-D3 against r²SCAN+rVV10": {"on_each_member's_sign": {"agree": 4, "disagree": 0}, "on_each_pair's_order": {"agree": 0, "disagree": 0, "too_close_to_tell": 6}, "mean_difference": -0.0725, "mean_absolute_difference_as_percent_of_the_mean_size": 61.7, "mean_absolute_difference_in_changes_between_members_as_percent_of_their_mean_size": null}, "ωB97M-V against r²SCAN+rVV10": {"on_each_member's_sign": {"agree": 4, "disagree": 0}, "on_each_pair's_order": {"agree": 0, "disagree": 0, "too_close_to_tell": 6}, "mean_difference": -0.03, "mean_absolute_difference_as_percent_of_the_mean_size": 25.5, "mean_absolute_difference_in_changes_between_members_as_percent_of_their_mean_size": null}}}]}